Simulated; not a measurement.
{"series": "Thermal ALD from Co(acac)3 and SiH2I2", "what_changes": "the film or its face", "about": "These values are gathered from the members' own records, and the series may have further members that aren't given here. A pair of members is compared in the methods that have both. The methods disagree on it if two put it in opposite orders, each by more than any stated margin, and it's otherwise too close to tell if one is within that margin. Signs are counted likewise. A percentage is null where the mean size is within the margin. Agreement between methods doesn't show that they're right.", "quantities": [{"quantity": "the lowest temperature at which one dose of the precursor by itself leaves a C atom a nm² in broken ligands, in K", "methods_and_checks": ["Our own mean-field simulations of thermal ALD on one face of the film, every 25 °C from 50 to 650 °C, with rate constants from plane-wave DFT: rev-vdW-DF2's structures and vibrations, and each functional's single points. Doses are 10 Pa of the precursor for 2 s and 100 Pa of each co-reactant for 10 s. optB88-vdW is close kin to rev-vdW-DF2, and RPBE has no dispersion, which can give a molecule a false barrier to landing. The model has only the film's own surface and buries free carbon only where a quantity says so, so it can miss the decomposition that ends a real window. It assumes that by-products never return, so that an uphill cycle can run, that a dose of Si or B limits itself, and that just one layer of a compound film can react in a cycle, and mixes freely. It also assumes that H and a co-reactant's own species don't crowd the precursor's, though in DFT's layers they do. Many windows rest on that, so a note gives rev-vdW-DF2's value with shared crowding where it differs. Each cycle has its own list of steps, whose choice can change a carbon-bearing precursor's growth hundreds of times, and decide whether there is any. A full layer can jam, since a step's products need their whole size in it, which can give a false lack of growth. Growth can be very sensitive to those sizes: making one residue 7% smaller cut one cycle's a hundredfold, and giving fragments that differ only in H their own sizes, in place of one, moved some onsets by over 200 K, in several functionals alike. Growth counts as the film's where it's near its composition, the precursor doesn't go on depositing with its residues, and no one foreign solid stays favoured, with over one atom a nm² of its foreign elements on the face, through all the doses (in unlimited growth, the precursor's) of the last cycle, or of most of the last ones where they swing. One usually is after some dose, so a real film may be impure. Growth doesn't count as self-limited where a longer dose of the precursor, or of a co-reactant with Al or Zn, was found to raise the deposit steeply, to several layers. All four functionals put every checked deposition from a halide, a carbonyl or RuO4 too far uphill, by about half of its enthalpy's mean size, so a lack of growth, or etching, may be false even where they agree. This model missed our pass mark against published processes (70% of each outcome right, and temperatures within 50 K, better than guessing their median and 75% in order). So did an earlier version, whose cases guided its changes. It ran at its own doses, on flat faces, and is fitted to no case, but wasn't built blind to any. Growth counted, self-limited or not, at any temperature that the paper tried, unless one foreign solid stayed favoured. The figures are rev-vdW-DF2's. Its new cases are too few for a pass. Of 6 processes that grew the metal, it grew it in 3, but all of those are just old cases with one more dose. In 6 that grew an oxide or a nitride, it grew no metal, but nothing else either. For 7 precursors, its temperatures of decomposition were a mean 219 K from the published ones (42% of the absolute temperature; +162 K with its sign), or 120 K (23%; +40 K) if their carbon can become graphite, against 85 K for guessing their median. Many of the published ones are only upper bounds, and one is disputed. On the old cases, which are no test of the changes, it grew the metal in 19 of the 24 that did (RPBE in 4, and rev-vdW-DF2 in 2 if every adsorbate crowds every other), and wrongly in 3 of the 11 that didn't. It was off by 78 K (16%; +58 K) in 18 lowest reported temperatures of growth, against 47 K for guessing, and by 267 K (50%; +255 K) in 8 of decomposition, or 126 K (24%; +37 K) with graphite, against 86 K. Temperatures outside 50 to 650 °C count as those ends, and without graphite 9 of the 15 precursors didn't decompose below 650 °C. Most of the processes that grew the metal burn the ligands of Ru, Rh or Ir, and none confirms the model's growth from a chloride, or of a silicide or an aluminide. The model also missed our pass mark on published processes for Co, Cu, Ni, Pt, W and four nitrides, with no silicide or aluminide among them. They were listed beforehand, but the model was then changed after runs on closely related cycles, and a few weren't calculated. In rev-vdW-DF2 it grew the metal in 13 of 15 that did (7 if every adsorbate crowds every other, and 4 in RPBE), though two of those were only a Cu precursor's own decomposition. The count stayed at 13 until more of nitrogen's steps were added, which made it 14, but that came after these results had been seen, so the gain is no test. It grew the metal in just 2 of 12 more that had been set aside as poorer tests. It grew a conducting nitride in 2 of 10 that did, and only from 450 °C. Of 28 that gave an oxide, another nitride or nothing, it wrongly grew the conductor in 11 (4 with that crowding), and nothing in 14. With O₂ or O₃ as the only co-reactant, all 12 processes of Co, Cu, Ni and W really gave oxides, but it gave the metal in 7. It was off by a mean 122 K (23% of the absolute temperature; +89 K with its sign) in 11 lowest reported temperatures of growth, most of all on the nitrides, against 79 K for guessing their median. In 11 temperatures of decomposition, many only bounds and none on Cu or Ni, it was off by 264 K (51%; +264 K), or 135 K (26%; +84 K) with graphite, against 66 K. Those figures count as 650 °C the 2 that didn't grow below that, and the 7 that didn't decompose (1 with graphite)."], "members": [{"member": "CoSi(100)", "note": "None up to 923 K in RPBE. Perhaps lower in rev-vdW-DF2, r²SCAN+rVV10 and optB88-vdW. The precursor's carbon has no sink in the model's main runs, so any that stays shuts the face, and limits the growth by assumption. A lack of deposition by the precursor alone, or a window's upper end, is therefore no sign that it's stable. In the other limit, if its carbon can also become graphite with no barrier, which may be too easy, the precursor alone first goes on depositing at 325 °C in rev-vdW-DF2. Only bare C atoms and chains become graphite, so any other fragments can jam the face, and delay that by over 100 K.", "rev-vdW-DF2": 323.0, "r²SCAN+rVV10": 323.0, "optB88-vdW": 323.0}, {"member": "CoSi₂(110)", "note": "None up to 923 K in RPBE. Perhaps lower in rev-vdW-DF2, r²SCAN+rVV10 and optB88-vdW. The precursor's carbon has no sink in the model's main runs, so any that stays shuts the face, and limits the growth by assumption. A lack of deposition by the precursor alone, or a window's upper end, is therefore no sign that it's stable. In the other limit, if its carbon can also become graphite with no barrier, which may be too easy, the precursor alone still stops up to 650 °C in rev-vdW-DF2. Other residues, or fragments that don't reach bare C, can still shut the face, so that is no sign of stability either.", "rev-vdW-DF2": 323.0, "r²SCAN+rVV10": 323.0, "optB88-vdW": 323.0}, {"member": "CoSi₂(111)", "note": "None up to 923 K in RPBE. Perhaps lower in rev-vdW-DF2, r²SCAN+rVV10 and optB88-vdW. Any metal from the precursor by itself grows at this compound face's rates, though it would soon cover the face, so such growth may be false. The precursor's carbon has no sink in the model's main runs, so any that stays shuts the face, and limits the growth by assumption. A lack of deposition by the precursor alone, or a window's upper end, is therefore no sign that it's stable. In the other limit, if its carbon can also become graphite with no barrier, which may be too easy, the precursor alone still stops up to 650 °C in rev-vdW-DF2. Other residues, or fragments that don't reach bare C, can still shut the face, so that is no sign of stability either.", "rev-vdW-DF2": 323.0, "r²SCAN+rVV10": 323.0, "optB88-vdW": 323.0}], "agreement": {"margin": 25.0, "all methods": {"on_each_member's_sign": {"agree": 3, "disagree": 0}, "on_each_pair's_order": {"agree": 0, "disagree": 0, "too_close_to_tell": 3}}, "r²SCAN+rVV10 against rev-vdW-DF2": {"on_each_member's_sign": {"agree": 3, "disagree": 0}, "on_each_pair's_order": {"agree": 0, "disagree": 0, "too_close_to_tell": 3}, "mean_difference": 0.0, "mean_absolute_difference_as_percent_of_the_mean_size": 0.0, "mean_absolute_difference_in_changes_between_members_as_percent_of_their_mean_size": null}, "optB88-vdW against rev-vdW-DF2": {"on_each_member's_sign": {"agree": 3, "disagree": 0}, "on_each_pair's_order": {"agree": 0, "disagree": 0, "too_close_to_tell": 3}, "mean_difference": 0.0, "mean_absolute_difference_as_percent_of_the_mean_size": 0.0, "mean_absolute_difference_in_changes_between_members_as_percent_of_their_mean_size": null}}}, {"quantity": "the width of the film's window of self-limited growth up to 400 °C, in K (25 for each temperature in it)", "methods_and_checks": ["Our own mean-field simulations of thermal ALD on one face of the film, every 25 °C from 50 to 650 °C, with rate constants from plane-wave DFT: rev-vdW-DF2's structures and vibrations, and each functional's single points. Doses are 10 Pa of the precursor for 2 s and 100 Pa of each co-reactant for 10 s. optB88-vdW is close kin to rev-vdW-DF2, and RPBE has no dispersion, which can give a molecule a false barrier to landing. The model has only the film's own surface and buries free carbon only where a quantity says so, so it can miss the decomposition that ends a real window. It assumes that by-products never return, so that an uphill cycle can run, that a dose of Si or B limits itself, and that just one layer of a compound film can react in a cycle, and mixes freely. It also assumes that H and a co-reactant's own species don't crowd the precursor's, though in DFT's layers they do. Many windows rest on that, so a note gives rev-vdW-DF2's value with shared crowding where it differs. Each cycle has its own list of steps, whose choice can change a carbon-bearing precursor's growth hundreds of times, and decide whether there is any. A full layer can jam, since a step's products need their whole size in it, which can give a false lack of growth. Growth can be very sensitive to those sizes: making one residue 7% smaller cut one cycle's a hundredfold, and giving fragments that differ only in H their own sizes, in place of one, moved some onsets by over 200 K, in several functionals alike. Growth counts as the film's where it's near its composition, the precursor doesn't go on depositing with its residues, and no one foreign solid stays favoured, with over one atom a nm² of its foreign elements on the face, through all the doses (in unlimited growth, the precursor's) of the last cycle, or of most of the last ones where they swing. One usually is after some dose, so a real film may be impure. Growth doesn't count as self-limited where a longer dose of the precursor, or of a co-reactant with Al or Zn, was found to raise the deposit steeply, to several layers. All four functionals put every checked deposition from a halide, a carbonyl or RuO4 too far uphill, by about half of its enthalpy's mean size, so a lack of growth, or etching, may be false even where they agree. This model missed our pass mark against published processes (70% of each outcome right, and temperatures within 50 K, better than guessing their median and 75% in order). So did an earlier version, whose cases guided its changes. It ran at its own doses, on flat faces, and is fitted to no case, but wasn't built blind to any. Growth counted, self-limited or not, at any temperature that the paper tried, unless one foreign solid stayed favoured. The figures are rev-vdW-DF2's. Its new cases are too few for a pass. Of 6 processes that grew the metal, it grew it in 3, but all of those are just old cases with one more dose. In 6 that grew an oxide or a nitride, it grew no metal, but nothing else either. For 7 precursors, its temperatures of decomposition were a mean 219 K from the published ones (42% of the absolute temperature; +162 K with its sign), or 120 K (23%; +40 K) if their carbon can become graphite, against 85 K for guessing their median. Many of the published ones are only upper bounds, and one is disputed. On the old cases, which are no test of the changes, it grew the metal in 19 of the 24 that did (RPBE in 4, and rev-vdW-DF2 in 2 if every adsorbate crowds every other), and wrongly in 3 of the 11 that didn't. It was off by 78 K (16%; +58 K) in 18 lowest reported temperatures of growth, against 47 K for guessing, and by 267 K (50%; +255 K) in 8 of decomposition, or 126 K (24%; +37 K) with graphite, against 86 K. Temperatures outside 50 to 650 °C count as those ends, and without graphite 9 of the 15 precursors didn't decompose below 650 °C. Most of the processes that grew the metal burn the ligands of Ru, Rh or Ir, and none confirms the model's growth from a chloride, or of a silicide or an aluminide. The model also missed our pass mark on published processes for Co, Cu, Ni, Pt, W and four nitrides, with no silicide or aluminide among them. They were listed beforehand, but the model was then changed after runs on closely related cycles, and a few weren't calculated. In rev-vdW-DF2 it grew the metal in 13 of 15 that did (7 if every adsorbate crowds every other, and 4 in RPBE), though two of those were only a Cu precursor's own decomposition. The count stayed at 13 until more of nitrogen's steps were added, which made it 14, but that came after these results had been seen, so the gain is no test. It grew the metal in just 2 of 12 more that had been set aside as poorer tests. It grew a conducting nitride in 2 of 10 that did, and only from 450 °C. Of 28 that gave an oxide, another nitride or nothing, it wrongly grew the conductor in 11 (4 with that crowding), and nothing in 14. With O₂ or O₃ as the only co-reactant, all 12 processes of Co, Cu, Ni and W really gave oxides, but it gave the metal in 7. It was off by a mean 122 K (23% of the absolute temperature; +89 K with its sign) in 11 lowest reported temperatures of growth, most of all on the nitrides, against 79 K for guessing their median. In 11 temperatures of decomposition, many only bounds and none on Cu or Ni, it was off by 264 K (51%; +264 K), or 135 K (26%; +84 K) with graphite, against 66 K. Those figures count as 650 °C the 2 that didn't grow below that, and the 7 that didn't decompose (1 with graphite)."], "members": [{"member": "CoSi(100)", "note": "The precursor's carbon has no sink in the model's main runs, so any that stays shuts the face, and limits the growth by assumption. A lack of deposition by the precursor alone, or a window's upper end, is therefore no sign that it's stable. In the other limit, if its carbon can also become graphite with no barrier, which may be too easy, the precursor alone first goes on depositing at 325 °C in rev-vdW-DF2. Only bare C atoms and chains become graphite, so any other fragments can jam the face, and delay that by over 100 K. ", "rev-vdW-DF2": 0.0, "r²SCAN+rVV10": 0.0, "optB88-vdW": 0.0, "RPBE": 0.0}, {"member": "CoSi₂(110)", "note": "The precursor's carbon has no sink in the model's main runs, so any that stays shuts the face, and limits the growth by assumption. A lack of deposition by the precursor alone, or a window's upper end, is therefore no sign that it's stable. In the other limit, if its carbon can also become graphite with no barrier, which may be too easy, the precursor alone still stops up to 650 °C in rev-vdW-DF2. Other residues, or fragments that don't reach bare C, can still shut the face, so that is no sign of stability either.", "rev-vdW-DF2": 0.0, "r²SCAN+rVV10": 0.0, "optB88-vdW": 0.0, "RPBE": 0.0}, {"member": "CoSi₂(111)", "note": "Any metal from the precursor by itself grows at this compound face's rates, though it would soon cover the face, so such growth may be false. The precursor's carbon has no sink in the model's main runs, so any that stays shuts the face, and limits the growth by assumption. A lack of deposition by the precursor alone, or a window's upper end, is therefore no sign that it's stable. In the other limit, if its carbon can also become graphite with no barrier, which may be too easy, the precursor alone still stops up to 650 °C in rev-vdW-DF2. Other residues, or fragments that don't reach bare C, can still shut the face, so that is no sign of stability either.", "rev-vdW-DF2": 0.0, "r²SCAN+rVV10": 0.0, "optB88-vdW": 0.0, "RPBE": 0.0}], "agreement": {"margin": 25.0, "all methods but RPBE": {"on_each_member's_sign": {"agree": 0, "disagree": 0, "too_close_to_tell": 3}, "on_each_pair's_order": {"agree": 0, "disagree": 0, "too_close_to_tell": 3}}, "all methods": {"on_each_member's_sign": {"agree": 0, "disagree": 0, "too_close_to_tell": 3}, "on_each_pair's_order": {"agree": 0, "disagree": 0, "too_close_to_tell": 3}}, "r²SCAN+rVV10 against rev-vdW-DF2": {"on_each_member's_sign": {"agree": 0, "disagree": 0, "too_close_to_tell": 3}, "on_each_pair's_order": {"agree": 0, "disagree": 0, "too_close_to_tell": 3}, "mean_difference": 0.0, "mean_absolute_difference_as_percent_of_the_mean_size": null, "mean_absolute_difference_in_changes_between_members_as_percent_of_their_mean_size": null}, "optB88-vdW against rev-vdW-DF2": {"on_each_member's_sign": {"agree": 0, "disagree": 0, "too_close_to_tell": 3}, "on_each_pair's_order": {"agree": 0, "disagree": 0, "too_close_to_tell": 3}, "mean_difference": 0.0, "mean_absolute_difference_as_percent_of_the_mean_size": null, "mean_absolute_difference_in_changes_between_members_as_percent_of_their_mean_size": null}, "RPBE against rev-vdW-DF2": {"on_each_member's_sign": {"agree": 0, "disagree": 0, "too_close_to_tell": 3}, "on_each_pair's_order": {"agree": 0, "disagree": 0, "too_close_to_tell": 3}, "mean_difference": 0.0, "mean_absolute_difference_as_percent_of_the_mean_size": null, "mean_absolute_difference_in_changes_between_members_as_percent_of_their_mean_size": null}}}]}